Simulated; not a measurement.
{"series": "Pairs of B on a site of Ga with a defect on a site of Ga in wurtzite GaN, at the charge -2", "what_changes": "the partner", "about": "These values are gathered from the members' own records, and the series may have further members that aren't given here. A pair of members is compared in the methods that have both. The methods disagree on it if two put it in opposite orders, each by more than any stated margin, and it's otherwise too close to tell if one is within that margin. Signs are counted likewise. A percentage is null where the mean size is within the margin. Agreement between methods doesn't show that they're right.", "quantities": [{"quantity": "the relaxation volume with the Fermi level tied to the valence band's edge, in Å³", "methods_and_checks": ["Plane-wave PAW DFT, from supercells' stresses, with each method on its own lattice. Against measurements, and as a share of their mean size, HSE06 missed the volumes of 12 dopants in Si, Ge, GaAs and diamond by 20% on average, the pressure shifts of 16 levels in Si, Ge, GaAs and InP by 19%, and the traceless dipoles of 6 defects in Si and diamond by 26%, with every clear sign right. Most of those levels' shifts are largely the band's own. No other host was checked, and so no oxide or nitride."], "members": [{"member": "Li on a site of Ga", "HSE06": -11.4, "DD-r²SCAN": -11.0, "r²SCAN": -11.6}, {"member": "a vacancy of Ga", "HSE06": -9.1, "DD-r²SCAN": -9.1, "r²SCAN": -10.0}], "agreement": {"margin": 0.7, "all methods": {"on_each_member's_sign": {"agree": 2, "disagree": 0}, "on_each_pair's_order": {"agree": 1, "disagree": 0}}, "DD-r²SCAN against HSE06": {"on_each_member's_sign": {"agree": 2, "disagree": 0}, "on_each_pair's_order": {"agree": 1, "disagree": 0}, "mean_difference": 0.2, "mean_absolute_difference_as_percent_of_the_mean_size": 2.0, "mean_absolute_difference_in_changes_between_members_as_percent_of_their_mean_size": 17.4}, "r²SCAN against HSE06": {"on_each_member's_sign": {"agree": 2, "disagree": 0}, "on_each_pair's_order": {"agree": 1, "disagree": 0}, "mean_difference": -0.55, "mean_absolute_difference_as_percent_of_the_mean_size": 5.4, "mean_absolute_difference_in_changes_between_members_as_percent_of_their_mean_size": 30.4}}}]}